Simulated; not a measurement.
{"series": "Adsorption of GaCl3 on monoclinic HfO₂(-111)", "what_changes": "how the surface is ended", "about": "These values are gathered from the members' own records, and the series may have further members that aren't given here. A pair of members is compared in the methods that have both. The methods disagree on it if two put it in opposite orders, each by more than any stated margin, and it's otherwise too close to tell if one is within that margin. Signs are counted likewise. A percentage is null where the mean size is within the margin. Agreement between methods doesn't show that they're right.", "quantities": [{"quantity": "adsorption energy, in eV", "methods_and_checks": ["Plane-wave PAW DFT, with one adsorbate in a periodic slab's cell. A learned potential proposed the poses, r²SCAN+rVV10 relaxed the best, and the other functionals took its lowest structure, which they relaxed again on metals and left as it was elsewhere, so another form may be lower in them. Each value is for the lowest structure found in which the adsorbate stays whole, counted from the clean slab and the free adsorbate, and is negative for binding. A member that reacted in every start, or in effect in its lowest structure, is missing. Reactions weren't searched for and no barrier was calculated, so a member with no remark on a lower product may be only metastable too. Members can also differ in their cell, as each one's coverage shows, and unlike surfaces in their slab's thickness and in how fully they're ended."], "members": [{"member": "bare monoclinic HfO₂(-111)", "note": "0.8 per nm²; Ga bonded to the surface's O at 1.82 Å; counted from the monomer, though its vapour can be largely dimers; its class is unchecked against measurements", "r²SCAN+rVV10": -3.06, "rev-vdW-DF2": -2.58, "RPBE-D3": -2.35, "HSE06-D3": -3.2, "ωB97M-V": -3.13}, {"member": "fluorinated monoclinic HfO₂(-111), with 18.3 F per nm²", "note": "0.8 per nm²; Cl bonded to the surface's Hf at 2.80 Å, with 1 Hf–F bond of the slab opened; counted from a metastable form of the clean slab; counted from the monomer, though its vapour can be largely dimers; its class is unchecked against measurements", "r²SCAN+rVV10": -1.01, "rev-vdW-DF2": -0.67, "RPBE-D3": -0.46, "HSE06-D3": -1.09, "ωB97M-V": -1.02}, {"member": "hydroxylated monoclinic HfO₂(-111), with 2.3 terminal OH and 2.3 bridging OH per nm²", "note": "0.8 per nm²; Cl bonded to the surface's Hf at 2.74 Å; counted from the monomer, though its vapour can be largely dimers; its class is unchecked against measurements", "r²SCAN+rVV10": -2.71, "rev-vdW-DF2": -2.28, "RPBE-D3": -2.09, "HSE06-D3": -2.86, "ωB97M-V": -2.73}], "agreement": {"margin": 0.05, "all methods": {"on_each_member's_sign": {"agree": 3, "disagree": 0}, "on_each_pair's_order": {"agree": 3, "disagree": 0}}, "rev-vdW-DF2 against r²SCAN+rVV10": {"on_each_member's_sign": {"agree": 3, "disagree": 0}, "on_each_pair's_order": {"agree": 3, "disagree": 0}, "mean_difference": 0.417, "mean_absolute_difference_as_percent_of_the_mean_size": 18.4, "mean_absolute_difference_in_changes_between_members_as_percent_of_their_mean_size": 6.8}, "RPBE-D3 against r²SCAN+rVV10": {"on_each_member's_sign": {"agree": 3, "disagree": 0}, "on_each_pair's_order": {"agree": 3, "disagree": 0}, "mean_difference": 0.627, "mean_absolute_difference_as_percent_of_the_mean_size": 27.7, "mean_absolute_difference_in_changes_between_members_as_percent_of_their_mean_size": 7.8}, "HSE06-D3 against r²SCAN+rVV10": {"on_each_member's_sign": {"agree": 3, "disagree": 0}, "on_each_pair's_order": {"agree": 3, "disagree": 0}, "mean_difference": -0.123, "mean_absolute_difference_as_percent_of_the_mean_size": 5.5, "mean_absolute_difference_in_changes_between_members_as_percent_of_their_mean_size": 3.4}, "ωB97M-V against r²SCAN+rVV10": {"on_each_member's_sign": {"agree": 3, "disagree": 0}, "on_each_pair's_order": {"agree": 3, "disagree": 0}, "mean_difference": -0.0333, "mean_absolute_difference_as_percent_of_the_mean_size": 1.5, "mean_absolute_difference_in_changes_between_members_as_percent_of_their_mean_size": 2.9}}}]}